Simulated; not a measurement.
{"material": "Pm-3m SrZrO₃(110) on Fm-3m ZrO₂(110)", "family": "junctions of semiconductors and insulators", "design": {"substrate": "ZrO2 Fm-3m", "film": "SrZrO3 Pm-3m", "fit": 1}, "method": "One abrupt interface between two stoichiometric slabs in vacuum, at 0 K, with the film strained to the substrate. Indices are on the axes of each space group's standard setting. Each crystal was relaxed beforehand in r²SCAN+rVV10 in VASP. The learned potential PET-MAD ranked its faces and endings, and with D3 chose the arrangement, and but for magnetic metals and some other magnets set the film's thinning and inner displacements and each slab's far face, which DFT holds as they are. r²SCAN+rVV10 in our DFT code (PAW, 480 eV, dipole correction) relaxed up to 6 Å on each side of the interface, and the same atoms of each slab alone, for up to three pairs of endings. The values are those of the pair with the highest work of separation less the cost of its two cuts, which is the potential's less what the bare slabs gain in DFT. Band edges are those of the unstrained bulk crystals in HSE06, plus any spin–orbit shift from r²SCAN in VASP, lined up by the atoms' potentials in each slab's middle, and followed to the interface along any field there.", "check_against_measurements": {"summary": "The valence offsets were compared with published measurements on 103 pairs, whatever face was measured, and the conduction offsets on 40, many of them derived from measured gaps. They were 0.91 and 0.93 eV off (root mean square). Half of the valence offsets were within 0.38 eV, but 19 missed by over 1 eV, and the worst by 3.9 eV. Sorted afterwards, those with a face that is said to be made neutral by a partly filled plane, or with a warning of a field, did no better than predicting no change, and those with a gap of over 6 eV were about 1.2 eV off. The work and the dipole are unchecked. About a fifth of the library was added after this comparison: most of its magnets, ordered alloys and semimetals, every crystal of over 24 atoms, and those with Pr, Nd or a noble gas.", "properties": {"valence offset": {"bar": "missed, with a mean error in a change of 0.92 eV, against a bar of 0.35 and 1.76 for predicting no change", "least_change_taken_as_resolved": "0.95 eV"}, "conduction offset": {"bar": "missed, with a mean error in a change of 0.70 eV, against a bar of 0.35 and 1.42 for predicting no change", "least_change_taken_as_resolved": "0.95 eV"}}}, "known_limit": "Our DFT code often warns that a k-mesh, which is shifted off Γ, lacks the crystal's symmetry. For 107 bulk crystals with that warning, the HSE06 gaps were within 0.1 eV of VASP's. Its effect on the slabs is untested.", "warnings": ["Nothing tests how far the two crystals would react in time, or whether this interface could be grown. Other faces, endings or oxygen contents can give very different values."], "caution": "Some of these results are doubtful; see the notes after them.", "substrate": {"formula": "ZrO2", "space_group": "Fm-3m", "lattice_lengths_A": [5.081, 5.081, 5.081], "face": "(110)", "cells_in_the_ending": 1, "outer_planes_before_relaxing": "ZrO₂, ZrO₂ at 1.8 Å", "on_the_relaxed_bare_face": "each element's outermost atom lies at a depth of 0.0 Å for O and 0.3 Å for Zr", "hse06_gap_eV": 5.0, "r2scan_rvv10_gap_without_spin_orbit_coupling_eV": 3.89, "spin_orbit_coupling_included": true, "bare_ionisation_energy_eV": 6.53, "bare_electron_affinity_eV": 1.54}, "film": {"formula": "SrZrO3", "space_group": "Pm-3m", "lattice_lengths_A": [4.14, 4.14, 4.14], "face": "(110)", "cells_in_the_ending": 1, "outer_planes_before_relaxing": "O, SrZrO at 1.5 Å, O₂ at 2.9 Å (the cut goes through a plane of O₂, and leaves it partly filled, with O)", "on_the_relaxed_bare_face": "each element's outermost atom lies at a depth of 0.0 Å for O, 0.8 Å for Sr and 0.9 Å for Zr", "note": "The lattice lengths are the unstrained crystal's, and the bare levels the strained film's.", "hse06_gap_eV": 4.85, "r2scan_rvv10_gap_without_spin_orbit_coupling_eV": 3.9, "spin_orbit_coupling_included": true, "bare_ionisation_energy_eV": 7.03, "bare_electron_affinity_eV": 2.18}, "fit": "3 cells of SrZrO₃(110) on 4 of ZrO₂(110), with [1-11] along [1-10], in 73.0 Å² and 237 atoms; the film is strained by +0.2% and +0.2% in the plane and −0.1% along its normal", "values": {"valence_offset_eV": -0.3, "conduction_offset_eV": -0.44, "work_of_separation_J_per_m2": 1.99, "shortest_distance_across_A": 2.01, "interface_dipole_eV": 0.2, "alignment": "staggered (type II), with the lower conduction edge in SrZrO₃ and the higher valence edge in ZrO₂"}, "standard_errors": {}, "definitions": {"valence_offset_eV": "The film's valence edge less the substrate's.", "conduction_offset_eV": "The film's conduction edge less the substrate's.", "work_of_separation_J_per_m2": "The energy to part the interface into two relaxed slabs, with the film still strained.", "shortest_distance_across_A": "The shortest distance between an atom of the substrate and one of the film.", "interface_dipole_eV": "How far joining raises the film's levels against the substrate's, from where a common vacuum level puts them."}, "search": ["the learned potential PET-MAD, with D3's dispersion, relaxed 32 placings, and has a work of separation of 2.03 J/m² for this one", "ZrO₂ ends, before relaxing and in one cell of its face, in ZrO₂, ZrO₂ at 1.8 Å", "SrZrO₃ ends, before relaxing and in one cell of its face, in O, SrZrO at 1.5 Å, O₂ at 2.9 Å (the cut goes through a plane of O₂, and leaves it partly filled, with O)"], "other_endings": [], "bonding": "shortest distance across 2.01 Å (O–Zr, the film's atom first); contacts within 1.17 times their covalent radii and 0.7 Å of both atoms' shortest: O–Zr 5.5 per nm² at 2.01–2.25 Å, Zr–O 2.7 per nm² at 2.07–2.25 Å, Sr–O 5.5 per nm² at 2.52–2.70 Å", "structure": {"cell_A": [[7.185, 0.0, 0.0], [0.0, 10.161, 0.0], [0.0, 0.0, 53.76]], "symbols": "Zr O O Zr O O Zr O O Zr O O Zr O O Zr O O Zr O O Zr O O Zr O O Zr O O Zr O O Zr O O Zr O O Zr O O Zr O O Zr O O Zr O O Zr O O Zr O O Zr O O Zr O O Zr O O Zr O O Zr O O Zr O O Zr O O Zr O O Zr O O Zr O O Zr O O Zr O O Zr O O Zr O O Zr O O Zr O O Zr O O Zr O O Zr O O Zr O O Zr O O Zr O O Zr O O Zr O O Zr O O O Sr Zr O O O Sr Zr O O O Sr Zr O O O Sr Zr O O O Sr Zr O O O Sr Zr O O O Sr Zr O O O Sr Zr O O O Sr Zr O O O Sr Zr O O O Sr Zr O O O Sr Zr O O O Sr Zr O O O Sr Zr O O O Sr Zr O O O Sr Zr O O O Sr Zr O O O Sr Zr O O O Sr Zr O O O Sr Zr O O O Sr Zr O O", "substrate_atoms": 132, "positions_from_the_learned_potential_A": [[0.0, 10.16, 7.57], [1.8, 1.23, 7.31], [1.8, 3.86, 7.31], [1.8, 2.54, 8.96], [0.0, 3.8, 9.14], [0.0, 1.27, 9.14], [7.18, 0.0, 11.01], [1.8, 1.27, 10.94], [1.8, 3.82, 10.94], [1.8, 2.54, 12.72], [0.0, 3.81, 12.72], [0.0, 1.27, 12.72], [0.0, 0.0, 14.52], [1.8, 1.27, 14.52], [1.8, 3.81, 14.52], [1.8, 2.54, 16.32], [0.0, 3.81, 16.32], [0.0, 1.27, 16.32], [0.0, 0.0, 18.11], [1.8, 1.27, 18.11], [1.8, 3.81, 18.11], [1.8, 2.54, 19.91], [0.0, 3.81, 19.91], [0.0, 1.27, 19.91], [0.0, 0.07, 21.68], [1.82, 1.38, 21.8], [1.74, 3.9, 21.79], [1.67, 2.55, 23.64], [6.92, 3.56, 23.43], [7.17, 1.1, 23.66], [0.27, 9.92, 25.23], [1.97, 1.1, 25.38], [1.55, 4.09, 25.04], [0.0, 5.08, 7.57], [1.8, 6.31, 7.31], [1.8, 8.94, 7.31], [1.8, 7.62, 8.96], [0.0, 8.88, 9.14], [0.0, 6.35, 9.14], [7.18, 5.08, 11.01], [1.8, 6.35, 10.94], [1.8, 8.9, 10.94], [1.8, 7.62, 12.72], [0.0, 8.89, 12.72], [0.0, 6.35, 12.72], [0.0, 5.08, 14.52], [1.8, 6.35, 14.52], [1.8, 8.89, 14.52], [1.8, 7.62, 16.32], [0.0, 8.89, 16.32], [0.0, 6.35, 16.32], [0.0, 5.08, 18.11], [1.8, 6.35, 18.11], [1.8, 8.89, 18.11], [1.8, 7.62, 19.91], [0.0, 8.89, 19.91], [0.0, 6.35, 19.91], [7.12, 5.04, 21.65], [1.78, 6.46, 21.58], [1.88, 9.01, 21.69], [1.87, 7.6, 23.31], [0.14, 8.79, 23.4], [0.19, 6.25, 23.54], [6.83, 4.95, 25.05], [7.03, 5.57, 26.95], [1.9, 8.56, 25.4], [3.59, 10.16, 7.57], [5.39, 1.23, 7.31], [5.39, 3.86, 7.31], [5.39, 2.54, 8.96], [3.59, 3.8, 9.14], [3.59, 1.27, 9.14], [3.59, 0.0, 11.01], [5.39, 1.27, 10.94], [5.39, 3.82, 10.94], [5.39, 2.54, 12.72], [3.59, 3.81, 12.72], [3.59, 1.27, 12.72], [3.59, 0.0, 14.52], [5.39, 1.27, 14.52], [5.39, 3.81, 14.52], [5.39, 2.54, 16.32], [3.59, 3.81, 16.32], [3.59, 1.27, 16.32], [3.59, 0.0, 18.11], [5.39, 1.27, 18.11], [5.39, 3.81, 18.11], [5.39, 2.54, 19.91], [3.59, 3.81, 19.91], [3.59, 1.27, 19.91], [3.66, 0.04, 21.65], [5.44, 1.44, 21.75], [5.34, 4.04, 21.52], [5.31, 2.24, 23.93], [3.62, 3.41, 23.56], [3.84, 0.81, 23.6], [3.75, 9.75, 25.26], [5.4, 1.11, 25.73], [5.25, 3.7, 25.58], [3.59, 5.08, 7.57], [5.39, 6.31, 7.31], [5.39, 8.94, 7.31], [5.39, 7.62, 8.96], [3.59, 8.88, 9.14], [3.59, 6.35, 9.14], [3.59, 5.08, 11.01], [5.39, 6.35, 10.94], [5.39, 8.9, 10.94], [5.39, 7.62, 12.72], [3.59, 8.89, 12.72], [3.59, 6.35, 12.72], [3.59, 5.08, 14.52], [5.39, 6.35, 14.52], [5.39, 8.89, 14.52], [5.39, 7.62, 16.32], [3.59, 8.89, 16.32], [3.59, 6.35, 16.32], [3.59, 5.08, 18.11], [5.39, 6.35, 18.11], [5.39, 8.89, 18.11], [5.39, 7.62, 19.91], [3.59, 8.89, 19.91], [3.59, 6.35, 19.91], [3.56, 5.05, 21.71], [5.32, 6.49, 21.77], [5.43, 9.05, 21.7], [5.6, 7.65, 23.49], [3.7, 8.51, 23.51], [2.96, 5.9, 23.61], [3.51, 4.87, 25.3], [5.17, 6.04, 24.61], [5.61, 8.74, 25.28], [0.03, 10.12, 46.45], [2.18, 0.99, 45.6], [5.84, 0.94, 45.54], [4.27, 9.66, 45.73], [4.22, 2.08, 44.39], [6.55, 0.43, 43.78], [4.6, 9.43, 42.5], [3.3, 2.73, 42.71], [2.0, 1.11, 42.66], [6.87, 0.2, 41.2], [4.47, 1.9, 41.2], [2.08, 1.05, 39.73], [5.67, 1.05, 39.73], [4.47, 9.52, 39.73], [4.47, 1.9, 38.27], [6.87, 0.2, 38.27], [4.47, 9.52, 36.81], [3.28, 2.74, 36.81], [2.08, 1.05, 36.81], [6.87, 0.2, 35.35], [4.47, 1.9, 35.35], [2.08, 1.05, 33.88], [5.67, 1.05, 33.88], [4.47, 9.52, 33.88], [4.47, 1.9, 32.42], [6.87, 0.2, 32.42], [4.46, 9.56, 31.07], [3.3, 2.74, 30.91], [2.09, 1.04, 31.07], [6.45, 0.12, 29.68], [4.36, 1.96, 29.22], [2.13, 1.26, 27.96], [5.79, 1.02, 27.92], [3.98, 9.67, 27.4], [0.12, 9.98, 27.24], [2.43, 3.35, 46.45], [4.57, 4.37, 45.6], [1.05, 4.33, 45.54], [6.67, 2.89, 45.73], [6.61, 5.47, 44.39], [1.76, 3.82, 43.78], [7.0, 2.66, 42.5], [5.7, 6.12, 42.71], [4.4, 4.49, 42.66], [2.08, 3.59, 41.2], [6.87, 5.28, 41.2], [4.47, 4.44, 39.73], [0.88, 4.44, 39.73], [6.87, 2.74, 39.73], [6.87, 5.28, 38.27], [2.08, 3.59, 38.27], [6.87, 2.74, 36.81], [5.67, 6.13, 36.81], [4.47, 4.44, 36.81], [2.08, 3.59, 35.35], [6.87, 5.28, 35.35], [4.47, 4.44, 33.88], [0.88, 4.44, 33.88], [6.87, 2.74, 33.88], [6.87, 5.28, 32.42], [2.08, 3.59, 32.42], [7.0, 2.75, 30.97], [5.7, 6.13, 30.96], [4.32, 4.55, 30.87], [1.81, 3.47, 29.75], [6.81, 5.08, 29.64], [4.96, 4.37, 28.16], [1.19, 4.5, 28.12], [6.96, 2.65, 28.03], [2.82, 3.82, 27.2], [4.82, 6.74, 46.45], [6.97, 7.76, 45.6], [3.44, 7.71, 45.54], [1.88, 6.28, 45.73], [1.82, 8.85, 44.39], [4.16, 7.21, 43.78], [2.21, 6.05, 42.5], [0.91, 9.5, 42.71], [6.79, 7.88, 42.66], [4.47, 6.98, 41.2], [2.08, 8.67, 41.2], [6.87, 7.82, 39.73], [3.28, 7.82, 39.73], [2.08, 6.13, 39.73], [2.08, 8.67, 38.27], [4.47, 6.98, 38.27], [2.08, 6.13, 36.81], [0.88, 9.52, 36.81], [6.87, 7.82, 36.81], [4.47, 6.98, 35.35], [2.08, 8.67, 35.35], [6.87, 7.82, 33.88], [3.28, 7.82, 33.88], [2.08, 6.13, 33.88], [2.08, 8.67, 32.42], [4.47, 6.98, 32.42], [1.99, 6.03, 31.16], [0.87, 9.53, 30.91], [7.04, 7.71, 31.0], [4.71, 7.36, 29.42], [2.02, 8.95, 29.29], [7.01, 7.74, 28.24], [3.29, 7.73, 28.09], [1.91, 6.33, 28.74], [3.75, 6.36, 26.75]], "relaxed_positions_A": [[0.0, 10.16, 7.57], [1.8, 1.23, 7.31], [1.8, 3.86, 7.31], [1.8, 2.54, 8.96], [0.0, 3.8, 9.14], [0.0, 1.27, 9.14], [7.18, 0.0, 11.01], [1.8, 1.27, 10.94], [1.8, 3.82, 10.94], [1.8, 2.54, 12.72], [0.0, 3.81, 12.72], [0.0, 1.27, 12.72], [0.0, 0.0, 14.52], [1.8, 1.27, 14.52], [1.8, 3.81, 14.52], [1.8, 2.54, 16.32], [0.0, 3.81, 16.32], [0.0, 1.27, 16.32], [0.0, 0.0, 18.11], [1.8, 1.27, 18.11], [1.8, 3.81, 18.11], [1.8, 2.54, 19.91], [0.0, 3.81, 19.91], [0.0, 1.27, 19.91], [0.01, 0.07, 21.68], [1.82, 1.4, 21.78], [1.74, 3.91, 21.79], [1.7, 2.53, 23.65], [6.92, 3.56, 23.41], [7.17, 1.1, 23.65], [0.26, 9.93, 25.23], [1.94, 1.11, 25.4], [1.58, 4.08, 25.02], [0.0, 5.08, 7.57], [1.8, 6.31, 7.31], [1.8, 8.94, 7.31], [1.8, 7.62, 8.96], [0.0, 8.88, 9.14], [0.0, 6.35, 9.14], [7.18, 5.08, 11.01], [1.8, 6.35, 10.94], [1.8, 8.9, 10.94], [1.8, 7.62, 12.72], [0.0, 8.89, 12.72], [0.0, 6.35, 12.72], [0.0, 5.08, 14.52], [1.8, 6.35, 14.52], [1.8, 8.89, 14.52], [1.8, 7.62, 16.32], [0.0, 8.89, 16.32], [0.0, 6.35, 16.32], [0.0, 5.08, 18.11], [1.8, 6.35, 18.11], [1.8, 8.89, 18.11], [1.8, 7.62, 19.91], [0.0, 8.89, 19.91], [0.0, 6.35, 19.91], [7.13, 5.05, 21.66], [1.78, 6.47, 21.58], [1.87, 9.03, 21.69], [1.88, 7.61, 23.32], [0.13, 8.8, 23.4], [0.21, 6.26, 23.55], [6.84, 4.93, 25.05], [7.06, 5.55, 26.94], [1.9, 8.57, 25.39], [3.59, 10.16, 7.57], [5.39, 1.23, 7.31], [5.39, 3.86, 7.31], [5.39, 2.54, 8.96], [3.59, 3.8, 9.14], [3.59, 1.27, 9.14], [3.59, 0.0, 11.01], [5.39, 1.27, 10.94], [5.39, 3.82, 10.94], [5.39, 2.54, 12.72], [3.59, 3.81, 12.72], [3.59, 1.27, 12.72], [3.59, 0.0, 14.52], [5.39, 1.27, 14.52], [5.39, 3.81, 14.52], [5.39, 2.54, 16.32], [3.59, 3.81, 16.32], [3.59, 1.27, 16.32], [3.59, 0.0, 18.11], [5.39, 1.27, 18.11], [5.39, 3.81, 18.11], [5.39, 2.54, 19.91], [3.59, 3.81, 19.91], [3.59, 1.27, 19.91], [3.67, 0.04, 21.66], [5.43, 1.45, 21.76], [5.35, 4.05, 21.52], [5.32, 2.26, 23.91], [3.64, 3.45, 23.53], [3.76, 0.88, 23.61], [3.75, 9.77, 25.26], [5.39, 1.11, 25.71], [5.26, 3.69, 25.58], [3.59, 5.08, 7.57], [5.39, 6.31, 7.31], [5.39, 8.94, 7.31], [5.39, 7.62, 8.96], [3.59, 8.88, 9.14], [3.59, 6.35, 9.14], [3.59, 5.08, 11.01], [5.39, 6.35, 10.94], [5.39, 8.9, 10.94], [5.39, 7.62, 12.72], [3.59, 8.89, 12.72], [3.59, 6.35, 12.72], [3.59, 5.08, 14.52], [5.39, 6.35, 14.52], [5.39, 8.89, 14.52], [5.39, 7.62, 16.32], [3.59, 8.89, 16.32], [3.59, 6.35, 16.32], [3.59, 5.08, 18.11], [5.39, 6.35, 18.11], [5.39, 8.89, 18.11], [5.39, 7.62, 19.91], [3.59, 8.89, 19.91], [3.59, 6.35, 19.91], [3.56, 5.04, 21.74], [5.33, 6.5, 21.78], [5.44, 9.06, 21.69], [5.59, 7.64, 23.51], [3.71, 8.56, 23.49], [2.98, 5.94, 23.63], [3.52, 4.87, 25.31], [5.2, 6.03, 24.64], [5.6, 8.74, 25.29], [0.04, 10.12, 46.46], [2.19, 0.98, 45.61], [5.85, 0.93, 45.54], [4.28, 9.66, 45.73], [4.23, 2.07, 44.4], [6.56, 0.43, 43.78], [4.61, 9.43, 42.51], [3.31, 2.72, 42.72], [2.01, 1.1, 42.67], [6.88, 0.2, 41.2], [4.48, 1.89, 41.2], [2.09, 1.05, 39.74], [5.68, 1.05, 39.74], [4.48, 9.51, 39.74], [4.48, 1.89, 38.28], [6.88, 0.2, 38.28], [4.48, 9.51, 36.81], [3.29, 2.74, 36.81], [2.09, 1.05, 36.81], [6.88, 0.2, 35.35], [4.48, 1.89, 35.35], [2.09, 1.05, 33.89], [5.68, 1.05, 33.89], [4.48, 9.51, 33.89], [4.48, 1.89, 32.43], [6.88, 0.2, 32.43], [4.48, 9.58, 31.09], [3.3, 2.73, 30.92], [2.12, 1.01, 31.08], [6.48, 0.15, 29.7], [4.36, 1.95, 29.23], [2.1, 1.25, 27.98], [5.78, 1.01, 27.92], [3.97, 9.68, 27.4], [0.1, 9.96, 27.24], [2.43, 3.34, 46.46], [4.58, 4.37, 45.61], [1.06, 4.32, 45.54], [6.68, 2.89, 45.73], [6.62, 5.46, 44.4], [1.77, 3.81, 43.78], [7.01, 2.65, 42.51], [5.71, 6.11, 42.72], [4.41, 4.49, 42.67], [2.09, 3.59, 41.2], [6.88, 5.28, 41.2], [4.48, 4.43, 39.74], [0.89, 4.43, 39.74], [6.88, 2.74, 39.74], [6.88, 5.28, 38.28], [2.09, 3.59, 38.28], [6.88, 2.74, 36.81], [5.68, 6.13, 36.81], [4.48, 4.43, 36.81], [2.09, 3.59, 35.35], [6.88, 5.28, 35.35], [4.48, 4.43, 33.89], [0.89, 4.43, 33.89], [6.88, 2.74, 33.89], [6.88, 5.28, 32.43], [2.09, 3.59, 32.43], [6.98, 2.73, 30.98], [5.71, 6.13, 30.97], [4.33, 4.54, 30.86], [1.8, 3.41, 29.73], [6.82, 5.09, 29.64], [4.97, 4.35, 28.17], [1.2, 4.49, 28.14], [6.94, 2.64, 28.0], [2.83, 3.84, 27.19], [4.83, 6.73, 46.46], [6.98, 7.76, 45.61], [3.45, 7.71, 45.54], [1.89, 6.27, 45.73], [1.83, 8.85, 44.4], [4.16, 7.2, 43.78], [2.22, 6.04, 42.51], [0.92, 9.5, 42.72], [6.8, 7.87, 42.67], [4.48, 6.97, 41.2], [2.09, 8.67, 41.2], [6.88, 7.82, 39.74], [3.29, 7.82, 39.74], [2.09, 6.13, 39.74], [2.09, 8.67, 38.28], [4.48, 6.97, 38.28], [2.09, 6.13, 36.81], [0.89, 9.51, 36.81], [6.88, 7.82, 36.81], [4.48, 6.97, 35.35], [2.09, 8.67, 35.35], [6.88, 7.82, 33.89], [3.29, 7.82, 33.89], [2.09, 6.13, 33.89], [2.09, 8.67, 32.43], [4.48, 6.97, 32.43], [2.0, 6.04, 31.18], [0.88, 9.53, 30.92], [7.05, 7.71, 31.0], [4.73, 7.36, 29.42], [2.01, 8.94, 29.28], [7.02, 7.71, 28.24], [3.31, 7.74, 28.1], [1.94, 6.31, 28.75], [3.75, 6.37, 26.75]], "largest_force_eV_per_A": 0.015}, "notes_on_the_results": {"warnings": ["SrZrO₃'s bare levels, and so the dipole, are those of its partly filled plane, and may be far from a real surface's. So may the line-up, where the crystals hardly bond.", "The joined cell has rearranged, moving an atom of O in ZrO₂ by 2.6 Å, and another search could end elsewhere.", "The crystals have begun to react or mix, and the values include that. These atoms have lost at least half of their shortest bonds to their own crystal, and are bonded to the other: 1 O of ZrO₂ (from Zr to Zr)."]}, "run_times": ["structure search with the learned potential PET-MAD and D3 (237 atoms): 911 s on 16 vCPUs (AMD EPYC).", "r²SCAN+rVV10 potentials and edges of a bulk crystal in our DFT code, 2 runs (3 to 5 atoms): 3 to 4 s each on 16 vCPUs (AMD EPYC).", "HSE06 band edges of a bulk crystal in our DFT code, 2 runs (3 to 5 atoms): 7 s each on 16 vCPUs (AMD EPYC, Intel Xeon).", "r²SCAN+rVV10 relaxation of a slab in our DFT code, 3 runs (105 to 237 atoms): 57 to 752 s each on 16 vCPUs (AMD EPYC, Intel Xeon).", "r²SCAN+rVV10 single point of a slab in our DFT code, 3 runs (105 to 237 atoms): 62 to 338 s each on 16 vCPUs (AMD EPYC, Intel Xeon)."]}